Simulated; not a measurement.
{"material": "Pmc2₁ AlGaN₂(010) [wurtzite (10-10)] on P6₃/mmc MoTe₂(0001)", "family": "junctions of semiconductors and insulators", "design": {"substrate": "MoTe2", "film": "AlGaN2", "fit": 1}, "method": "One abrupt interface between two stoichiometric slabs in vacuum, at 0 K, with the film strained to the substrate. Indices are on the axes of each space group's standard setting. Each crystal was relaxed beforehand in r²SCAN+rVV10 in VASP. The learned potential PET-MAD ranked its faces and endings, and with D3 chose the arrangement, and but for magnetic metals and some other magnets set the film's thinning and inner displacements and each slab's far face, which DFT holds as they are. r²SCAN+rVV10 in our DFT code (PAW, 480 eV, dipole correction) relaxed up to 6 Å on each side of the interface, and the same atoms of each slab alone, for up to three pairs of endings. The values are those of the pair with the highest work of separation less the cost of its two cuts, which is the potential's less what the bare slabs gain in DFT. Band edges are those of the unstrained bulk crystals in HSE06, plus any spin–orbit shift from r²SCAN in VASP, lined up by the atoms' potentials in each slab's middle, and followed to the interface along any field there.", "check_against_measurements": {"summary": "The valence offsets were compared with published measurements on 103 pairs, whatever face was measured, and the conduction offsets on 40, many of them derived from measured gaps. They were 0.91 and 0.93 eV off (root mean square). Half of the valence offsets were within 0.38 eV, but 19 missed by over 1 eV, and the worst by 3.9 eV. Sorted afterwards, those with a face that is said to be made neutral by a partly filled plane, or with a warning of a field, did no better than predicting no change, and those with a gap of over 6 eV were about 1.2 eV off. The work and the dipole are unchecked. About a fifth of the library was added after this comparison: most of its magnets, ordered alloys and semimetals, every crystal of over 24 atoms, and those with Pr, Nd or a noble gas.", "properties": {"valence offset": {"bar": "missed, with a mean error in a change of 0.92 eV, against a bar of 0.35 and 1.76 for predicting no change", "least_change_taken_as_resolved": "0.95 eV"}, "conduction offset": {"bar": "missed, with a mean error in a change of 0.70 eV, against a bar of 0.35 and 1.42 for predicting no change", "least_change_taken_as_resolved": "0.95 eV"}}}, "warnings": ["Under this face, AlGaN₂'s ordered cell has planes with unlike shares of Ga and Al, where a random alloy's are alike. So its bare levels and the values belong to this ordering and ending, and needn't be the alloy's.", "AlGaN₂ is a small ordered cell, which stands for a crystal whose mixed atoms are usually disordered. Its gap and band edges may differ from a random one's by a few tenths of an eV.", "Nothing tests how far the two crystals would react in time, or whether this interface could be grown. Other faces, endings or oxygen contents can give very different values."], "substrate": {"formula": "MoTe2", "space_group": "P6_3/mmc", "lattice_lengths_A": [3.546, 3.546, 14.239], "face": "(0001)", "cells_in_the_ending": 1, "outer_planes_before_relaxing": "Te, Mo at 1.8 Å", "on_the_relaxed_bare_face": "each element's outermost atom lies at a depth of 0.0 Å for Te and 1.8 Å for Mo", "hse06_gap_eV": 1.21, "r2scan_rvv10_gap_without_spin_orbit_coupling_eV": 0.9, "spin_orbit_coupling_included": true, "bare_ionisation_energy_eV": 5.14, "bare_electron_affinity_eV": 3.93}, "film": {"formula": "AlGaN2", "space_group": "Pmc2_1", "lattice_lengths_A": [3.141, 5.435, 5.088], "face": "(010)", "cells_in_the_ending": 1, "outer_planes_before_relaxing": "GaN, AlN at 0.9 Å, AlN at 2.7 Å", "on_the_relaxed_bare_face": "each element's outermost atom lies at a depth of 0.0 Å for N, 0.2 Å for Ga and 0.7 Å for Al", "note": "The lattice lengths are the unstrained crystal's, and the bare levels the strained film's.", "hse06_gap_eV": 4.39, "r2scan_rvv10_gap_without_spin_orbit_coupling_eV": 3.55, "spin_orbit_coupling_included": true, "bare_ionisation_energy_eV": 6.92, "bare_electron_affinity_eV": 2.54}, "fit": "2 cells of AlGaN₂(010) on 3 of MoTe₂(0001), with [101] along [1-100], in 32.7 Å² and 100 atoms; the film is strained by +4.5% and −2.2% in the plane and −0.2% along its normal", "values": {"valence_offset_eV": -1.6, "conduction_offset_eV": 1.58, "work_of_separation_J_per_m2": 0.48, "shortest_distance_across_A": 3.35, "interface_dipole_eV": 0.19, "alignment": "straddling (type I), with the lower conduction edge in MoTe₂ and the higher valence edge in MoTe₂"}, "standard_errors": {}, "definitions": {"valence_offset_eV": "The film's valence edge less the substrate's.", "conduction_offset_eV": "The film's conduction edge less the substrate's.", "work_of_separation_J_per_m2": "The energy to part the interface into two relaxed slabs, with the film still strained.", "shortest_distance_across_A": "The shortest distance between an atom of the substrate and one of the film.", "interface_dipole_eV": "How far joining raises the film's levels against the substrate's, from where a common vacuum level puts them."}, "search": ["the learned potential PET-MAD, with D3's dispersion, relaxed 32 placings, and has a work of separation of 0.59 J/m² for this one", "MoTe₂ ends, before relaxing and in one cell of its face, in Te, Mo at 1.8 Å", "AlGaN₂ ends, before relaxing and in one cell of its face, in GaN, AlN at 0.9 Å, AlN at 2.7 Å", "AlGaN₂'s indices are on its ordered cell's axes, and its (010) is the (10-10) face of its parent wurtzite"], "other_endings": [], "bonding": "shortest distance across 3.35 Å (N–Te, the film's atom first); contacts within 1.17 times their covalent radii and 0.7 Å of both atoms' shortest: none", "structure": {"cell_A": [[0.0, 6.142, 0.0], [-5.319, -3.071, 0.0], [0.0, 0.0, 60.48]], "symbols": "Te Mo Te Te Mo Te Te Mo Te Te Mo Te Te Mo Te Te Mo Te Te Mo Te Te Mo Te Te Mo Te Te Mo Te Te Mo Te Te Mo Te Ga N Al N N Al N Ga Ga N Al N N Al N Ga Ga N Al N N Al N Ga Ga N Al N N Al N Ga Ga N Al N N Al N Ga Ga N Al N N Al N Ga Ga N Al N N Al N Ga Ga N Al N N Al N Ga", "substrate_atoms": 36, "positions_from_the_learned_potential_A": [[-1.78, 1.02, 6.5], [-3.55, 2.05, 8.29], [-1.78, 1.02, 10.09], [-3.55, 2.05, 13.57], [-1.77, 1.02, 15.36], [-3.55, 2.05, 17.16], [-1.77, 1.02, 20.69], [-3.55, 2.05, 22.48], [-1.77, 1.02, 24.28], [-3.5, 2.05, 27.76], [-1.73, 1.03, 29.56], [-3.5, 2.04, 31.37], [-3.55, -2.05, 6.5], [-0.01, 2.05, 8.29], [-3.55, -2.05, 10.09], [0.0, 2.05, 13.57], [-3.55, -2.05, 15.36], [0.0, 2.05, 17.16], [-3.55, -2.05, 20.69], [0.0, 2.05, 22.48], [-3.55, -2.05, 24.28], [-5.28, -1.02, 27.76], [-3.51, 4.09, 29.56], [-5.28, -1.02, 31.36], [-0.0, 4.09, 6.5], [-1.78, -1.02, 8.29], [-0.01, 4.09, 10.09], [-1.77, 5.12, 13.57], [0.0, 4.09, 15.36], [-1.77, 5.12, 17.16], [0.0, 4.09, 20.69], [-1.77, 5.12, 22.48], [0.0, 4.09, 24.28], [-1.73, 5.12, 27.77], [-5.27, 1.02, 29.56], [-1.72, 5.12, 31.33], [-2.64, 0.54, 53.76], [-1.74, 2.1, 53.98], [-0.08, 1.89, 53.22], [-4.43, 0.5, 53.12], [-0.44, 1.28, 51.39], [-1.4, -0.38, 51.31], [-0.41, 4.41, 50.47], [-1.41, 2.66, 50.46], [-2.74, 0.37, 48.63], [-1.73, 2.11, 48.61], [-0.08, 1.9, 47.72], [-4.43, 0.5, 47.68], [-0.44, 1.27, 45.97], [-1.41, -0.4, 45.93], [-0.4, 4.42, 45.05], [-1.41, 2.67, 45.03], [-2.74, 0.37, 43.21], [-1.73, 2.11, 43.18], [-0.08, 1.9, 42.3], [-4.43, 0.5, 42.26], [-0.44, 1.27, 40.55], [-1.41, -0.4, 40.51], [-0.4, 4.42, 39.63], [-1.41, 2.67, 39.6], [-2.75, 0.36, 37.78], [-1.74, 2.1, 37.76], [-0.07, 1.92, 36.93], [-4.43, 0.52, 36.84], [-0.44, 1.27, 35.11], [-1.42, -0.41, 35.03], [-0.41, 4.41, 34.26], [-1.31, 2.83, 34.45], [-5.3, 2.07, 53.76], [-4.4, -2.51, 53.98], [-2.74, 3.42, 53.22], [-1.77, 5.11, 53.12], [-3.1, 2.82, 51.39], [-4.06, 1.15, 51.31], [-3.07, -0.2, 50.47], [-4.07, -1.95, 50.46], [-0.08, 4.98, 48.63], [-4.39, -2.5, 48.61], [-2.74, 3.44, 47.72], [-1.77, 5.11, 47.68], [-3.1, 2.81, 45.97], [-4.07, 1.14, 45.93], [-3.06, -0.19, 45.05], [-4.07, -1.93, 45.03], [-0.08, 4.98, 43.21], [-4.39, -2.5, 43.18], [-2.74, 3.44, 42.3], [-1.77, 5.11, 42.26], [-3.1, 2.81, 40.55], [-4.07, 1.14, 40.51], [-3.06, -0.19, 39.63], [-4.07, -1.93, 39.6], [-0.08, 4.97, 37.78], [-4.39, -2.5, 37.76], [-2.73, 3.46, 36.92], [-1.77, -1.02, 36.84], [-3.1, 2.81, 35.1], [-4.07, 1.13, 35.03], [-3.07, -0.2, 34.25], [-3.98, -1.77, 34.44]], "relaxed_positions_A": [[-1.78, 1.02, 6.5], [-3.55, 2.05, 8.29], [-1.78, 1.02, 10.09], [-3.55, 2.05, 13.57], [-1.77, 1.02, 15.36], [-3.55, 2.05, 17.16], [-1.77, 1.02, 20.69], [-3.55, 2.05, 22.48], [-1.77, 1.02, 24.28], [-3.53, 2.06, 27.74], [-1.77, 1.03, 29.54], [-3.52, 2.06, 31.35], [-3.55, -2.05, 6.5], [-0.01, 2.05, 8.29], [-3.55, -2.05, 10.09], [0.0, 2.05, 13.57], [-3.55, -2.05, 15.36], [0.0, 2.05, 17.16], [-3.55, -2.05, 20.69], [0.0, 2.05, 22.48], [-3.55, -2.05, 24.28], [-5.3, -1.02, 27.76], [-3.52, 4.1, 29.54], [-5.31, -1.02, 31.33], [-0.0, 4.09, 6.5], [-1.78, -1.02, 8.29], [-0.01, 4.09, 10.09], [-1.77, 5.12, 13.57], [0.0, 4.09, 15.36], [-1.77, 5.12, 17.16], [0.0, 4.09, 20.69], [-1.77, 5.12, 22.48], [0.0, 4.09, 24.28], [-1.75, 5.12, 27.75], [-5.29, 1.04, 29.55], [-1.75, 5.13, 31.32], [-2.63, 0.55, 53.79], [-1.73, 2.11, 54.01], [-0.07, 1.9, 53.25], [-4.42, 0.51, 53.15], [-0.43, 1.29, 51.42], [-1.39, -0.38, 51.34], [-0.39, 4.42, 50.5], [-1.4, 2.67, 50.49], [-2.72, 0.38, 48.66], [-1.72, 2.12, 48.64], [-0.07, 1.91, 47.75], [-4.42, 0.51, 47.71], [-0.43, 1.28, 46.0], [-1.4, -0.39, 45.96], [-0.39, 4.42, 45.08], [-1.39, 2.68, 45.06], [-2.72, 0.38, 43.24], [-1.72, 2.12, 43.21], [-0.07, 1.91, 42.33], [-4.42, 0.51, 42.29], [-0.43, 1.28, 40.58], [-1.4, -0.39, 40.54], [-0.39, 4.42, 39.66], [-1.39, 2.68, 39.63], [-2.73, 0.37, 37.81], [-1.72, 2.12, 37.79], [-0.06, 1.92, 36.94], [-4.42, 0.52, 36.88], [-0.44, 1.26, 35.14], [-1.42, -0.42, 35.06], [-0.41, 4.39, 34.3], [-1.31, 2.81, 34.44], [-5.28, 2.08, 53.79], [-4.39, -2.5, 54.01], [-2.73, 3.43, 53.25], [-1.76, 5.12, 53.15], [-3.08, 2.83, 51.42], [-4.05, 1.16, 51.34], [-3.05, -0.19, 50.5], [-4.06, -1.94, 50.49], [-0.06, 4.99, 48.66], [-4.38, -2.49, 48.64], [-2.73, 3.45, 47.75], [-1.76, 5.12, 47.71], [-3.09, 2.82, 46.0], [-4.06, 1.15, 45.96], [-3.05, -0.18, 45.08], [-4.05, -1.92, 45.06], [-0.06, 4.99, 43.24], [-4.38, -2.49, 43.21], [-2.73, 3.45, 42.33], [-1.76, 5.12, 42.29], [-3.09, 2.82, 40.58], [-4.06, 1.15, 40.54], [-3.05, -0.18, 39.66], [-4.05, -1.92, 39.63], [-0.07, 4.97, 37.81], [-4.38, -2.49, 37.79], [-2.72, 3.46, 36.94], [-1.76, -1.02, 36.88], [-3.1, 2.8, 35.13], [-4.07, 1.12, 35.05], [-3.07, -0.22, 34.29], [-3.99, -1.79, 34.45]], "largest_force_eV_per_A": 0.036}, "run_times": ["structure search with the learned potential PET-MAD and D3 (100 atoms): 128 s on 16 vCPUs (AMD EPYC).", "r²SCAN+rVV10 potentials and edges of a bulk crystal in our DFT code, 2 runs (6 to 8 atoms): 4 to 5 s each on 16 vCPUs (AMD EPYC).", "HSE06 band edges of a bulk crystal in our DFT code, 2 runs (6 to 8 atoms): 7 to 31 s each on 16 vCPUs (AMD EPYC, Intel Xeon).", "r²SCAN+rVV10 relaxation of a slab in our DFT code, 3 runs (36 to 100 atoms): 38 to 431 s each on 16 vCPUs (AMD EPYC, Intel Xeon).", "r²SCAN+rVV10 single point of a slab in our DFT code, 3 runs (36 to 100 atoms): 22 to 182 s each on 16 vCPUs (AMD EPYC)."]}